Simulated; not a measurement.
{"series": "Pairs of Zn on a site of Ga with a defect on a site of O in β-Ga2O3, at the charge -1", "what_changes": "the partner", "about": "These values are gathered from the members' own records, and the series may have further members that aren't given here. A pair of members is compared in the methods that have both. The methods disagree on it if two put it in opposite orders, each by more than any stated margin, and it's otherwise too close to tell if one is within that margin. Signs are counted likewise. A percentage is null where the mean size is within the margin. Agreement between methods doesn't show that they're right.", "quantities": [{"quantity": "the relaxation volume with the Fermi level tied to the valence band's edge, in Å³", "methods_and_checks": ["Plane-wave PAW DFT, from supercells' stresses, with each method on its own lattice. Against measurements, and as a share of their mean size, HSE06 missed the volumes of 12 dopants in Si, Ge, GaAs and diamond by 20% on average, the pressure shifts of 16 levels in Si, Ge, GaAs and InP by 19%, and the traceless dipoles of 6 defects in Si and diamond by 26%, with every clear sign right. Most of those levels' shifts are largely the band's own. No other host was checked, and so no oxide or nitride."], "members": [{"member": "C on a site of O", "note": "In the search this pair lay above its separated parts at every Fermi level, so it isn't bound, and would last only while they can't move.", "HSE06": 9.1, "DD-r²SCAN": 8.9, "r²SCAN": 9.0}, {"member": "N on a site of O", "note": "In the search this pair lay above its separated parts at every Fermi level, so it isn't bound, and would last only while they can't move.", "HSE06": 6.1, "DD-r²SCAN": 5.9, "r²SCAN": 5.8}, {"member": "S on a site of O", "HSE06": 13.2, "DD-r²SCAN": 13.1, "r²SCAN": 13.3}, {"member": "a vacancy of O", "HSE06": 0.2, "DD-r²SCAN": -0.2, "r²SCAN": -0.3}], "agreement": {"margin": 0.7, "all methods": {"on_each_member's_sign": {"agree": 3, "disagree": 0, "too_close_to_tell": 1}, "on_each_pair's_order": {"agree": 6, "disagree": 0}}, "DD-r²SCAN against HSE06": {"on_each_member's_sign": {"agree": 3, "disagree": 0, "too_close_to_tell": 1}, "on_each_pair's_order": {"agree": 6, "disagree": 0}, "mean_difference": -0.225, "mean_absolute_difference_as_percent_of_the_mean_size": 3.1, "mean_absolute_difference_in_changes_between_members_as_percent_of_their_mean_size": 2.1}, "r²SCAN against HSE06": {"on_each_member's_sign": {"agree": 3, "disagree": 0, "too_close_to_tell": 1}, "on_each_pair's_order": {"agree": 6, "disagree": 0}, "mean_difference": -0.2, "mean_absolute_difference_as_percent_of_the_mean_size": 3.5, "mean_absolute_difference_in_changes_between_members_as_percent_of_their_mean_size": 4.8}}}]}